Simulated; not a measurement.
{"property": "energy of slip along a plane", "host": "Rh", "host_structure": "fcc", "slip": "slip by 1/2[1 1 0] on (0 0 1)", "series": ["The slip by 1/2[1 1 0] on (0 0 1) in fcc crystals", "Slip in fcc Rh"], "definition": "It's the generalised stacking-fault energy: the excess over the perfect crystal, for each unit of area, as the crystal above a plane slips on that below. Its highest value is the unstable fault energy, and isn't a dislocation's Peierls barrier. On the straight path the atoms and the cell relax only along the normal. Its second half mirrors its first. No atom relaxes along the vector, and the plane keeps its smallest cell, so a lower route may exist.", "method": "r²SCAN, with plane waves and PAW, in a leaning periodic cell of 12 atoms with no vacuum, and one slip plane in its 23 Å. The learned potential PET-MAD mapped 99 shifts, up to 0.9 Å to either side of the straight path. It found no route over 4% lower, and r²SCAN's top fell by under 2% when it was shaken and freed sideways. The plane waves faded out smoothly about a cutoff of 450 eV, with Gaussian smearing of 0.2 eV, and energies are taken to zero width. It was relaxed on 17×17×2 (generalised) k-points, and its energy is on 32×32×4 (generalised). The DFT code's search for lower electronic states ran on each final structure, and included magnetic ones. PBEsol, RPBE and LDA repeated the highest points as single points on r²SCAN's structures, at 360, 360 and 360 eV. The structures were scaled by 0.995 for PBEsol, 1.014 for RPBE and 0.988 for LDA, which brings the pure host to that functional's own volume. There is no spin–orbit coupling, and no vibration or temperature. Neighbours are listed out to 3.28 Å, or to 1.22 times the nearest one's distance if that is more.", "known_errors": "The energy of slip hasn't been checked against measurements. Cells half as long again moved six curves' tops by 0.3% on average. A search on a wider grid, with about four times the points, found no lower unbroken path for any of 20 curves drawn at random.", "geometry_r2SCAN": {"vector_in_the_printed_cells_ang": [0.0, 2.688, 0.0], "its_length_ang": 2.688, "gap_between_the_atomic_planes_ang": 1.901}, "straight_path": {"highest_energy_mJ_per_m2": {"r2SCAN": 1065, "PBEsol": 1198, "RPBE": 973, "LDA": 1229}, "agreement": "The methods agree on the sign. They span 256, or 23% of their mean size.", "its_share_of_the_vector": 0.5, "steepest_slope_r2SCAN_GPa": 17.72, "curve_r2SCAN": {"share_of_the_vector": [0.1, 0.2, 0.3, 0.4, 0.5], "energy_mJ_per_m2": [258, 710, 976, 1055, 1065], "restoring_stress_GPa": [16.34, 14.24, 5.68, 1.16, 0.0], "expansion_along_the_normal_ang": [0.04, 0.12, 0.2, 0.23, 0.24], "shortest_distance_across_the_plane_ang": ["Rh–Rh 2.60", "Rh–Rh 2.59", "Rh–Rh 2.59", "Rh–Rh 2.58", "Rh–Rh 2.58"]}, "at_the_highest_point_r2SCAN": {"on_the_coarser_mesh_mJ_per_m2": 1064, "nearest_inequivalent_atoms": [{"element": "Rh", "height_ang": -4.87, "neighbours_ang": "12 Rh at 2.689", "bader_charge_e": 0.0}, {"element": "Rh", "height_ang": -2.97, "neighbours_ang": "4 Rh at 2.666, 8 Rh at 2.690", "bader_charge_e": 0.01}, {"element": "Rh", "height_ang": -1.1, "neighbours_ang": "2 Rh at 2.576, 4 Rh at 2.666, 4 Rh at 2.688", "bader_charge_e": 0.0}], "cell_ang": [[2.688, 0.0, 0.0], [0.0, 2.688, 0.0], [0.0, -1.344, 23.052]], "atoms_ang": ["Rh 1.344 1.344 0.916", "Rh 0.000 0.000 2.815", "Rh 1.344 1.344 4.716", "Rh 0.000 0.000 6.617", "Rh 1.344 1.344 8.523", "Rh 0.000 0.000 10.392", "Rh 1.344 0.000 12.590", "Rh 0.000 1.344 14.459", "Rh 1.344 0.000 16.365", "Rh 0.000 1.344 18.266", "Rh 1.344 0.000 20.167", "Rh 0.000 1.344 22.066"]}}, "perfect_crystal_r2SCAN": {"space_group": "Fm-3m (225)", "unstrained_cell_to_which_the_indices_refer": {"a_ang": 3.801, "b_ang": 3.801, "c_ang": 3.801, "alpha": 90.0, "beta": 90.0, "gamma": 90.0}, "bulk_modulus_at_fixed_shape_and_sites_GPa": 281, "atoms": [{"element": "Rh", "neighbours_ang": "12 Rh at 2.688", "bader_charge_e": 0.0}]}, "run_times": ["r²SCAN relaxation of the perfect crystal, in the DFT code (1 atoms): 13 s on 8 vCPUs (AMD EPYC).", "a search of paths of slip on the learned potential PET-MAD (7 atoms): 27 s on 16 vCPUs (AMD EPYC).", "r²SCAN single points of the perfect crystal, in the DFT code, in which at least one calculation stopped for want of memory (12 atoms): 645 s on 8 vCPUs (AMD EPYC).", "r²SCAN relaxations and single points along a slip, in the DFT code, 2 runs (12 atoms): 309 to 884 s each on 16 vCPUs (AMD EPYC).", "PBEsol search for the perfect crystal's volume, in the DFT code (1 atoms): 7 s on 8 vCPUs (AMD EPYC).", "PBEsol single points on r²SCAN's structures, in the DFT code (12 atoms): 80 s on 16 vCPUs (AMD EPYC).", "RPBE search for the perfect crystal's volume, in the DFT code (1 atoms): 8 s on 8 vCPUs (AMD EPYC).", "RPBE single points on r²SCAN's structures, in the DFT code (12 atoms): 71 s on 16 vCPUs (AMD EPYC).", "LDA search for the perfect crystal's volume, in the DFT code (1 atoms): 5 s on 8 vCPUs (AMD EPYC).", "LDA single points on r²SCAN's structures, in the DFT code (12 atoms): 57 s on 16 vCPUs (AMD EPYC)."]}